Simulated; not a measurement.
{"series": "The ideal strength of B2 CoAl in shear on (1 1 0) along [0 0 1], by pressure", "what_changes": "the hydrostatic pressure", "about": "These values are gathered from the members' own records, and the series may have further members that aren't given here. A pair of members is compared in the methods that have both. The methods disagree on it if two put it in opposite orders, each by more than any stated margin, and it's otherwise too close to tell if one is within that margin. Signs are counted likewise. A percentage is null where the mean size is within the margin. Agreement between methods doesn't show that they're right.", "quantities": [{"quantity": "the peak stress, in GPa", "methods_and_checks": [{"for": ["-2 GPa", "4 GPa", "8 GPa"], "about": "The ideal strength is the first peak of the true stress against the engineering strain, along a path that keeps the cell's periodicity and the symmetry that the load leaves. It is an upper bound for a crystal with no defects, and real ones usually fail far below it. Each functional followed its own path in VASP 6.6.1 (a patched build). Values of this sort haven't been checked against measurements."}, {"for": ["0 GPa"], "about": "The ideal strength is the first peak of the true stress against the engineering strain, along a path that keeps the cell's periodicity and the symmetry that the load leaves. It is an upper bound for a crystal with no defects, and real ones usually fail far below it. Each functional followed its own path in VASP 6.6.1 (a patched build). On the cases calculated so far, the main method missed its check against published measurements, most of them taken from abstracts or at second hand: a crystal's lowest limit in shear differed from the stress at an indenter's first pop-in by 38% (1.9 GPa) at the median of 22 crystals, and was the higher in 12, and the order was right in 83% of the pairs whose measurements differ by over 30%."}], "members": [{"member": "-2 GPa", "note": "At the highest stress, r²SCAN has a state with moments of up to 0.51 μB that is 16.2 meV an atom lower. On the same structure its stress is about 22.9 GPa, against 25.3 without spin. That order isn't included.", "r2SCAN": 25.3, "PBEsol": 22.0, "RPBE": 19.3}, {"member": "0 GPa", "note": "At the highest stress, r²SCAN has a state with moments of up to 0.49 μB that is 14.9 meV an atom lower. On the same structure its stress is about 23.9 GPa, against 26.2 without spin. That order isn't included.", "r2SCAN": 26.2, "PBEsol": 22.8, "RPBE": 20.2}, {"member": "4 GPa", "note": "At the highest stress, r²SCAN has a state with moments of up to 0.46 μB that is 12.7 meV an atom lower. On the same structure its stress is about 25.8 GPa, against 27.9 without spin. That order isn't included.", "r2SCAN": 27.9, "PBEsol": 24.5, "RPBE": 22.0}, {"member": "8 GPa", "note": "At the highest stress, r²SCAN has a state with moments of up to 0.43 μB that is 10.8 meV an atom lower. On the same structure its stress is about 27.6 GPa, against 29.6 without spin. That order isn't included.", "r2SCAN": 29.6, "PBEsol": 26.2, "RPBE": 23.6}], "agreement": {"margin": 0.2, "all methods": {"on_each_member's_sign": {"agree": 4, "disagree": 0}, "on_each_pair's_order": {"agree": 6, "disagree": 0}}, "PBEsol against r2SCAN": {"on_each_member's_sign": {"agree": 4, "disagree": 0}, "on_each_pair's_order": {"agree": 6, "disagree": 0}, "mean_difference": -3.38, "mean_absolute_difference_as_percent_of_the_mean_size": 12.4, "mean_absolute_difference_in_changes_between_members_as_percent_of_their_mean_size": 2.1}, "RPBE against r2SCAN": {"on_each_member's_sign": {"agree": 4, "disagree": 0}, "on_each_pair's_order": {"agree": 6, "disagree": 0}, "mean_difference": -5.97, "mean_absolute_difference_as_percent_of_the_mean_size": 21.9, "mean_absolute_difference_in_changes_between_members_as_percent_of_their_mean_size": 2.1}}}, {"quantity": "the strain at the peak, in per cent", "methods_and_checks": [{"for": ["-2 GPa", "4 GPa", "8 GPa"], "about": "The ideal strength is the first peak of the true stress against the engineering strain, along a path that keeps the cell's periodicity and the symmetry that the load leaves. It is an upper bound for a crystal with no defects, and real ones usually fail far below it. Each functional followed its own path in VASP 6.6.1 (a patched build). Values of this sort haven't been checked against measurements."}, {"for": ["0 GPa"], "about": "The ideal strength is the first peak of the true stress against the engineering strain, along a path that keeps the cell's periodicity and the symmetry that the load leaves. It is an upper bound for a crystal with no defects, and real ones usually fail far below it. Each functional followed its own path in VASP 6.6.1 (a patched build). On the cases calculated so far, the main method missed its check against published measurements, most of them taken from abstracts or at second hand: a crystal's lowest limit in shear differed from the stress at an indenter's first pop-in by 38% (1.9 GPa) at the median of 22 crystals, and was the higher in 12, and the order was right in 83% of the pairs whose measurements differ by over 30%."}], "members": [{"member": "-2 GPa", "note": "At the highest stress, r²SCAN has a state with moments of up to 0.51 μB that is 16.2 meV an atom lower. On the same structure its stress is about 22.9 GPa, against 25.3 without spin. That order isn't included.", "r2SCAN": 28.0, "PBEsol": 28.0, "RPBE": 28.0}, {"member": "0 GPa", "note": "At the highest stress, r²SCAN has a state with moments of up to 0.49 μB that is 14.9 meV an atom lower. On the same structure its stress is about 23.9 GPa, against 26.2 without spin. That order isn't included.", "r2SCAN": 28.0, "PBEsol": 28.0, "RPBE": 28.0}, {"member": "4 GPa", "note": "At the highest stress, r²SCAN has a state with moments of up to 0.46 μB that is 12.7 meV an atom lower. On the same structure its stress is about 25.8 GPa, against 27.9 without spin. That order isn't included.", "r2SCAN": 28.0, "PBEsol": 28.0, "RPBE": 28.0}, {"member": "8 GPa", "note": "At the highest stress, r²SCAN has a state with moments of up to 0.43 μB that is 10.8 meV an atom lower. On the same structure its stress is about 27.6 GPa, against 29.6 without spin. That order isn't included.", "r2SCAN": 28.0, "PBEsol": 28.0, "RPBE": 28.0}], "agreement": {"margin": 2.0, "all methods": {"on_each_member's_sign": {"agree": 4, "disagree": 0}, "on_each_pair's_order": {"agree": 0, "disagree": 0, "too_close_to_tell": 6}}, "PBEsol against r2SCAN": {"on_each_member's_sign": {"agree": 4, "disagree": 0}, "on_each_pair's_order": {"agree": 0, "disagree": 0, "too_close_to_tell": 6}, "mean_difference": 0.0, "mean_absolute_difference_as_percent_of_the_mean_size": 0.0, "mean_absolute_difference_in_changes_between_members_as_percent_of_their_mean_size": null}, "RPBE against r2SCAN": {"on_each_member's_sign": {"agree": 4, "disagree": 0}, "on_each_pair's_order": {"agree": 0, "disagree": 0, "too_close_to_tell": 6}, "mean_difference": 0.0, "mean_absolute_difference_as_percent_of_the_mean_size": 0.0, "mean_absolute_difference_in_changes_between_members_as_percent_of_their_mean_size": null}}}]}